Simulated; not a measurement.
{"material": "P-6m2 MoP(10-10) on Fd-3m C(100)", "family": "metals on semiconductors and insulators", "design": {"substrate": "C", "film": "MoP", "fit": 1}, "method": "One abrupt interface between two stoichiometric slabs in vacuum, at 0 K, with the film strained to the substrate. Indices are on the axes of each space group's standard setting. Each crystal was relaxed beforehand in r²SCAN+rVV10 in VASP. The learned potential PET-MAD ranked its faces and endings, and with D3 chose the arrangement, and but for magnetic metals and some other magnets set the film's thinning and inner displacements and each slab's far face, which DFT holds as they are. r²SCAN+rVV10 in our DFT code (PAW, 480 eV, dipole correction) relaxed up to 6 Å on each side of the interface, and the same atoms of each slab alone, for up to three pairs of endings. The values are those of the pair with the highest work of separation less the cost of its two cuts, which is the potential's less what the bare slabs gain in DFT. Band edges are those of the unstrained bulk crystals in HSE06, plus any spin–orbit shift from r²SCAN in VASP, lined up by the atoms' potentials in each slab's middle, and followed to the interface along any field there.", "check_against_measurements": {"summary": "The barriers were compared with published measurements on 249 pairs, whatever face was measured and with a pair's two barriers related by its measured gap, and were 0.45 eV off for electrons and 0.53 for holes (root mean square), with the largest misses on wide gaps. Their differences between two substrates under one metal beat predicting none, though for electrons only narrowly without the gaps of over 5 eV, but those between two metals on one substrate didn't: they were 0.44 eV off against 0.38, though 70% of those measured at 0.2 eV or more had the right sign. The works were compared with those of 62 pairs, mostly from liquid drops on ceramics or glass and then raised by 28% (the median by which the solid metals' calculated surface energies exceed their liquids' measured surface tensions), and were 0.76 J/m² too high on average, most of all on nitrides, SiC and diamond, and their differences were worse than predicting none (1.04 against 0.54 J/m²). The dipole is unchecked. Where two metals' barriers were calculated to differ by 0.65 eV or more, the measured difference was typically a third of that, so a ranking of metals is the calculation's, and may not hold in real contacts. The 25 electron barriers that were calculated at 0.6 eV or less, with 1.5 eV or more for holes, were 0.5 eV too low on average. About a fifth of the library was added after this comparison: most of its magnets, ordered alloys and semimetals, every crystal of over 24 atoms, and those with Pr, Nd or a noble gas. Eleven electron barriers with those metals, seven of them Cr's, were then 0.77 eV off, or 0.43 without Cr on BN, which was 2.2 eV too low. Three more were stopped unfinished.", "properties": {"electron barrier": {"bar": "missed, with an error in a change of substrate of 0.63 eV, against a bar of 0.40 and 1.31 for predicting no change", "least_change_taken_as_resolved": "0.65 eV"}, "hole barrier": {"bar": "missed, with an error in a change of substrate of 0.80 eV, against a bar of 0.40 and 1.71 for predicting no change", "least_change_taken_as_resolved": "0.8 eV"}}, "failed": {"a barrier's change between two metals on one substrate": "an error of 0.44 eV, against a bar of 0.40 and 0.38 for predicting no change", "work of separation": "an error in a change of 1.04 J/m², against a bar of 0.45 and 0.54 for predicting no change"}}, "known_limit": "Against measurements of liquid metals on crystals with a gap, this method's works of separation did worse than predicting no change. They are those of ideal, clean faces, and can be many times the measured ones, above all on diamond, SiC and nitrides. Our DFT code often warns that a k-mesh, which is shifted off Γ, lacks the crystal's symmetry. For 107 bulk crystals with that warning, the HSE06 gaps were within 0.1 eV of VASP's. Its effect on the slabs is untested.", "warnings": ["Nothing tests how far the two crystals would react in time, or whether this interface could be grown. Other faces, endings or oxygen contents can give very different values."], "caution": "Some of these results are doubtful; see the notes after them.", "substrate": {"formula": "C", "space_group": "Fd-3m", "lattice_lengths_A": [3.559, 3.559, 3.559], "face": "(100)", "cells_in_the_ending": 1, "outer_planes_before_relaxing": "C, C at 0.9 Å, C at 1.8 Å, C at 2.7 Å", "hse06_gap_eV": 5.3, "r2scan_rvv10_gap_without_spin_orbit_coupling_eV": 4.34, "spin_orbit_coupling_included": false, "bare_ionisation_energy_eV": 6.67, "bare_electron_affinity_eV": 1.37}, "film": {"formula": "MoP", "space_group": "P-6m2", "lattice_lengths_A": [3.229, 3.229, 3.18], "face": "(10-10)", "cells_in_the_ending": 1, "outer_planes_before_relaxing": "P, Mo at 0.9 Å, P at 2.8 Å", "on_the_relaxed_bare_face": "each element's outermost atom lies at a depth of 0.0 Å for P and 1.0 Å for Mo", "note": "The lattice lengths are the unstrained crystal's, and the bare levels the strained film's.", "bare_work_function_eV": 5.4}, "fit": "5 cells of MoP(10-10) on 8 of C(100), with [2-423] along [001], in 50.7 Å² and 194 atoms; the film is strained by +0.1% and −1.4% in the plane and +0.4% along its normal", "values": {"electron_barrier_eV": 4.0, "hole_barrier_eV": 1.3, "work_of_separation_J_per_m2": 2.48, "shortest_distance_across_A": 1.79, "interface_dipole_eV": 0.03}, "standard_errors": {}, "definitions": {"electron_barrier_eV": "The substrate's conduction edge less the Fermi level.", "hole_barrier_eV": "The Fermi level less the substrate's valence edge.", "work_of_separation_J_per_m2": "The energy to part the interface into two relaxed slabs, with the film still strained.", "shortest_distance_across_A": "The shortest distance between an atom of the substrate and one of the film.", "interface_dipole_eV": "How far joining raises the film's levels against the substrate's, from where a common vacuum level puts them."}, "search": ["the learned potential PET-MAD, with D3's dispersion, relaxed 32 placings, and has a work of separation of 2.27 J/m² for this one", "C ends, before relaxing and in one cell of its face, in C, C at 0.9 Å, C at 1.8 Å, C at 2.7 Å", "MoP ends, before relaxing and in one cell of its face, in P, Mo at 0.9 Å, P at 2.8 Å", "the far face of C, away from the interface, is capped with hydrogen, which the count of atoms includes"], "other_endings": [], "bonding": "shortest distance across 1.79 Å (P–C, the film's atom first); contacts within 1.17 times their covalent radii and 0.7 Å of both atoms' shortest: P–C 7.9 per nm² at 1.79–1.90 Å, Mo–C 3.9 per nm² at 2.53 Å", "structure": {"cell_A": [[5.033, 5.033, 0.0], [-5.033, 5.033, 0.0], [0.0, 0.0, 40.96]], "symbols": "C C C C C C C C C C C C C C C C H H C C C C C C C C C C C C C C C C H H C C C C C C C C C C C C C C C C H H C C C C C C C C C C C C C C C C H H C C C C C C C C C C C C C C C C H H C C C C C C C C C C C C C C C C H H C C C C C C C C C C C C C C C C H H C C C C C C C C C C C C C C C C H H Mo P Mo P Mo P Mo P Mo P Mo P Mo P Mo P Mo P Mo P Mo P Mo P Mo P Mo P Mo P Mo P Mo P Mo P Mo P Mo P Mo P Mo P Mo P Mo P Mo P", "substrate_atoms": 144, "positions_from_the_learned_potential_A": [[-2.37, 3.78, 7.55], [2.51, 7.55, 8.39], [-1.26, 2.52, 9.29], [-1.26, 3.77, 10.17], [-2.52, 3.77, 11.06], [-2.52, 2.52, 11.94], [-1.26, 2.52, 12.83], [-1.26, 3.77, 13.72], [-2.52, 3.77, 14.61], [-2.52, 2.52, 15.5], [-1.26, 2.52, 16.39], [-1.28, 3.77, 17.28], [-2.53, 3.77, 18.23], [2.51, 7.55, 19.17], [-1.17, 2.51, 20.01], [-0.75, 3.77, 20.8], [-2.76, 3.78, 6.54], [-1.36, 3.77, 7.3], [-2.37, 6.29, 7.55], [-2.52, 5.03, 8.39], [-1.26, 5.03, 9.29], [-1.26, 6.29, 10.17], [-2.52, 6.29, 11.06], [-2.52, 5.03, 11.94], [-1.26, 5.03, 12.83], [-1.26, 6.29, 13.72], [-2.52, 6.29, 14.61], [-2.52, 5.03, 15.5], [-1.26, 5.03, 16.39], [-1.27, 6.3, 17.28], [-2.52, 6.29, 18.21], [-2.51, 5.02, 19.14], [-1.16, 4.99, 19.93], [-0.87, 6.22, 20.73], [-2.76, 6.29, 6.54], [-1.36, 6.29, 7.3], [0.15, 1.26, 7.55], [5.03, 5.03, 8.39], [-3.78, 5.03, 9.29], [-3.77, 6.29, 10.17], [-0.0, 1.26, 11.06], [0.0, 0.0, 11.94], [-3.77, 5.03, 12.83], [1.26, 1.26, 13.72], [0.0, 1.26, 14.61], [0.0, 0.0, 15.5], [-3.77, 5.03, 16.39], [-3.77, 6.29, 17.27], [0.0, 1.27, 18.12], [0.0, 0.01, 18.96], [-3.86, 5.05, 19.96], [0.75, 1.3, 20.74], [-0.25, 1.26, 6.54], [1.15, 1.26, 7.3], [0.15, 3.78, 7.55], [-0.01, 2.52, 8.39], [1.26, 2.52, 9.29], [1.26, 3.77, 10.17], [-0.0, 3.77, 11.06], [0.0, 2.52, 11.94], [1.26, 2.52, 12.83], [1.26, 3.77, 13.72], [0.0, 3.77, 14.61], [0.0, 2.52, 15.5], [1.26, 2.52, 16.39], [1.26, 3.77, 17.28], [-0.01, 3.78, 18.11], [-0.0, 2.53, 18.97], [1.17, 2.55, 19.96], [0.86, 3.85, 20.74], [-0.25, 3.78, 6.54], [1.15, 3.77, 7.3], [0.15, 6.29, 7.55], [-0.01, 5.03, 8.39], [1.26, 5.03, 9.29], [1.26, 6.29, 10.17], [-0.0, 6.29, 11.06], [0.0, 5.03, 11.94], [1.26, 5.03, 12.83], [1.26, 6.29, 13.72], [0.0, 6.29, 14.61], [0.0, 5.03, 15.5], [1.26, 5.03, 16.39], [1.27, 6.3, 17.28], [-0.0, 6.3, 18.11], [0.0, 5.03, 18.94], [1.16, 5.07, 19.93], [0.74, 6.3, 20.8], [-0.25, 6.29, 6.54], [1.15, 6.29, 7.3], [0.15, 8.81, 7.55], [-0.01, 7.55, 8.39], [1.26, 7.55, 9.29], [-3.77, 3.77, 10.17], [-0.0, 8.81, 11.06], [0.0, 7.55, 11.94], [1.26, 7.55, 12.83], [-3.77, 3.77, 13.72], [0.0, 8.81, 14.61], [0.0, 7.55, 15.5], [1.26, 7.55, 16.39], [-3.77, 3.77, 17.29], [-0.01, 8.81, 18.12], [-0.0, 7.54, 18.98], [1.16, 7.56, 20.0], [0.84, 8.84, 20.74], [-0.25, 8.81, 6.54], [1.15, 8.8, 7.3], [2.66, 3.78, 7.55], [2.51, 2.52, 8.39], [-1.26, 7.55, 9.29], [-1.26, 8.81, 10.17], [2.52, 3.77, 11.06], [2.52, 2.52, 11.94], [-1.26, 7.55, 12.83], [3.77, 3.77, 13.72], [2.52, 3.77, 14.61], [2.52, 2.52, 15.5], [-1.26, 7.55, 16.39], [3.77, 3.77, 17.28], [2.51, 3.77, 18.21], [2.51, 2.51, 19.14], [-1.18, 7.53, 19.96], [-0.76, 8.77, 20.75], [2.27, 3.78, 6.54], [3.67, 3.77, 7.3], [2.66, 6.29, 7.55], [2.51, 5.03, 8.39], [3.77, 5.03, 9.29], [-1.26, 1.26, 10.17], [2.52, 6.29, 11.06], [2.52, 5.03, 11.94], [3.77, 5.03, 12.83], [-1.26, 1.26, 13.72], [2.52, 6.29, 14.61], [2.52, 5.03, 15.5], [3.77, 5.03, 16.39], [3.77, 6.29, 17.28], [2.53, 6.29, 18.22], [2.52, 5.04, 19.14], [3.86, 5.02, 19.96], [-0.85, 1.23, 20.74], [2.27, 6.29, 6.54], [3.67, 6.29, 7.3], [-3.53, 4.54, 34.42], [0.5, 1.52, 33.7], [-3.03, 6.05, 31.8], [1.0, 3.03, 30.87], [-3.53, 4.54, 29.0], [0.5, 1.52, 28.06], [-3.02, 6.04, 26.22], [0.95, 3.03, 25.33], [2.51, 2.52, 23.63], [0.65, 1.5, 22.53], [0.5, 6.55, 34.42], [-0.51, 8.57, 33.7], [1.0, 8.06, 31.8], [-0.01, 0.01, 30.87], [0.5, 6.55, 29.0], [-0.51, 8.57, 28.06], [1.02, 8.07, 26.19], [-0.01, 0.01, 25.26], [-3.54, 4.49, 23.39], [-0.67, 8.58, 22.54], [-0.51, 3.53, 34.42], [-1.52, 5.55, 33.7], [-0.01, 5.04, 31.8], [-1.01, 7.06, 30.87], [-0.51, 3.53, 29.0], [-1.52, 5.55, 28.06], [-0.01, 5.04, 26.2], [-0.97, 7.05, 25.33], [0.56, 6.51, 23.35], [-1.55, 5.74, 22.42], [3.52, 5.55, 34.42], [-2.52, 2.53, 33.7], [-1.01, 2.02, 31.8], [-2.02, 4.04, 30.87], [3.52, 5.55, 29.0], [-2.52, 2.53, 28.06], [-1.03, 2.02, 26.19], [-2.01, 4.04, 25.23], [-0.57, 3.57, 23.35], [-2.52, 2.53, 22.58], [2.51, 2.53, 34.42], [1.5, 4.54, 33.7], [3.01, 4.04, 31.8], [2.0, 6.05, 30.87], [2.51, 2.53, 29.0], [1.5, 4.54, 28.06], [3.01, 4.05, 26.22], [1.99, 6.04, 25.23], [3.52, 5.59, 23.39], [1.54, 4.34, 22.42]], "relaxed_positions_A": [[-2.37, 3.78, 7.55], [2.51, 7.55, 8.39], [-1.26, 2.52, 9.29], [-1.26, 3.77, 10.17], [-2.52, 3.77, 11.06], [-2.52, 2.52, 11.94], [-1.26, 2.52, 12.83], [-1.26, 3.77, 13.72], [-2.52, 3.77, 14.61], [-2.52, 2.52, 15.5], [-1.26, 2.52, 16.39], [-1.27, 3.77, 17.28], [-2.52, 3.77, 18.23], [2.52, 7.55, 19.17], [-1.17, 2.51, 20.0], [-0.74, 3.77, 20.81], [-2.76, 3.78, 6.54], [-1.36, 3.77, 7.3], [-2.37, 6.29, 7.55], [-2.52, 5.03, 8.39], [-1.26, 5.03, 9.29], [-1.26, 6.29, 10.17], [-2.52, 6.29, 11.06], [-2.52, 5.03, 11.94], [-1.26, 5.03, 12.83], [-1.26, 6.29, 13.72], [-2.52, 6.29, 14.61], [-2.52, 5.03, 15.5], [-1.26, 5.03, 16.39], [-1.26, 6.29, 17.28], [-2.51, 6.29, 18.21], [-2.51, 5.03, 19.15], [-1.16, 5.0, 19.93], [-0.87, 6.23, 20.73], [-2.76, 6.29, 6.54], [-1.36, 6.29, 7.3], [0.15, 1.26, 7.55], [5.03, 5.03, 8.39], [-3.78, 5.03, 9.29], [-3.77, 6.29, 10.17], [-0.0, 1.26, 11.06], [0.0, 0.0, 11.94], [-3.77, 5.03, 12.83], [1.26, 1.26, 13.72], [0.0, 1.26, 14.61], [0.0, 0.0, 15.5], [-3.77, 5.03, 16.39], [-3.76, 6.29, 17.28], [0.0, 1.26, 18.13], [0.0, -0.0, 18.97], [-3.85, 5.06, 19.98], [0.77, 1.3, 20.75], [-0.25, 1.26, 6.54], [1.15, 1.26, 7.3], [0.15, 3.78, 7.55], [-0.01, 2.52, 8.39], [1.26, 2.52, 9.29], [1.26, 3.77, 10.17], [-0.0, 3.77, 11.06], [0.0, 2.52, 11.94], [1.26, 2.52, 12.83], [1.26, 3.77, 13.72], [0.0, 3.77, 14.61], [0.0, 2.52, 15.5], [1.26, 2.52, 16.39], [1.27, 3.77, 17.28], [-0.0, 3.77, 18.12], [0.0, 2.53, 18.98], [1.18, 2.55, 19.95], [0.87, 3.84, 20.73], [-0.25, 3.78, 6.54], [1.15, 3.77, 7.3], [0.15, 6.29, 7.55], [-0.01, 5.03, 8.39], [1.26, 5.03, 9.29], [1.26, 6.29, 10.17], [-0.0, 6.29, 11.06], [0.0, 5.03, 11.94], [1.26, 5.03, 12.83], [1.26, 6.29, 13.72], [0.0, 6.29, 14.61], [0.0, 5.03, 15.5], [1.26, 5.03, 16.39], [1.27, 6.29, 17.28], [0.0, 6.29, 18.11], [0.0, 5.03, 18.95], [1.16, 5.07, 19.93], [0.74, 6.3, 20.82], [-0.25, 6.29, 6.54], [1.15, 6.29, 7.3], [0.15, 8.81, 7.55], [-0.01, 7.55, 8.39], [1.26, 7.55, 9.29], [-3.77, 3.77, 10.17], [-0.0, 8.81, 11.06], [0.0, 7.55, 11.94], [1.26, 7.55, 12.83], [-3.77, 3.77, 13.72], [0.0, 8.81, 14.61], [0.0, 7.55, 15.5], [1.26, 7.55, 16.39], [-3.77, 3.77, 17.28], [0.0, 8.8, 18.13], [0.0, 7.54, 18.98], [1.17, 7.56, 20.0], [0.86, 8.84, 20.75], [-0.25, 8.81, 6.54], [1.15, 8.8, 7.3], [2.66, 3.78, 7.55], [2.51, 2.52, 8.39], [-1.26, 7.55, 9.29], [-1.26, 8.81, 10.17], [2.52, 3.77, 11.06], [2.52, 2.52, 11.94], [-1.26, 7.55, 12.83], [3.77, 3.77, 13.72], [2.52, 3.77, 14.61], [2.52, 2.52, 15.5], [-1.26, 7.55, 16.39], [3.77, 3.78, 17.28], [2.51, 3.77, 18.22], [2.52, 2.52, 19.14], [-1.18, 7.52, 19.95], [-0.76, 8.76, 20.75], [2.27, 3.78, 6.54], [3.67, 3.77, 7.3], [2.66, 6.29, 7.55], [2.51, 5.03, 8.39], [3.77, 5.03, 9.29], [-1.26, 1.26, 10.17], [2.52, 6.29, 11.06], [2.52, 5.03, 11.94], [3.77, 5.03, 12.83], [-1.26, 1.26, 13.72], [2.52, 6.29, 14.61], [2.52, 5.03, 15.5], [3.77, 5.03, 16.39], [3.77, 6.29, 17.29], [2.52, 6.29, 18.23], [2.51, 5.03, 19.15], [3.85, 5.01, 19.97], [-0.85, 1.22, 20.75], [2.27, 6.29, 6.54], [3.67, 6.29, 7.3], [-3.52, 4.53, 34.48], [0.5, 1.51, 33.76], [-3.02, 6.04, 31.86], [1.0, 3.02, 30.92], [-3.52, 4.53, 29.06], [0.5, 1.51, 28.11], [-3.02, 6.03, 26.27], [0.94, 3.02, 25.37], [2.52, 2.52, 23.7], [0.71, 1.5, 22.53], [0.5, 6.54, 34.48], [-0.5, 8.56, 33.76], [1.01, 8.05, 31.86], [-0.0, -0.0, 30.92], [0.5, 6.54, 29.06], [-0.5, 8.56, 28.11], [1.03, 8.07, 26.25], [0.0, -0.0, 25.28], [-3.56, 4.48, 23.38], [-0.71, 8.56, 22.53], [-0.5, 3.52, 34.48], [-1.51, 5.54, 33.76], [-0.0, 5.03, 31.86], [-1.01, 7.05, 30.92], [-0.5, 3.52, 29.06], [-1.51, 5.54, 28.11], [0.0, 5.03, 26.26], [-0.94, 7.04, 25.37], [0.58, 6.47, 23.34], [-1.56, 5.75, 22.43], [3.52, 5.54, 34.48], [-2.52, 2.52, 33.76], [-1.01, 2.01, 31.86], [-2.02, 4.03, 30.92], [3.52, 5.54, 29.06], [-2.52, 2.52, 28.11], [-1.03, 2.0, 26.25], [-2.0, 4.04, 25.25], [-0.58, 3.6, 23.34], [-2.52, 2.52, 22.56], [2.52, 2.52, 34.48], [1.51, 4.53, 33.76], [3.02, 4.03, 31.86], [2.01, 6.04, 30.92], [2.52, 2.52, 29.06], [1.51, 4.53, 28.11], [3.02, 4.03, 26.27], [2.0, 6.02, 25.25], [3.56, 5.59, 23.38], [1.56, 4.32, 22.43]], "largest_force_eV_per_A": 0.183}, "notes_on_the_results": {"warnings": ["Alone, the slab of C has states deep in its gap, as a face that isn't fully reconstructed does. Its bare levels, the dipole and the work may therefore be far from a real surface's, and so may the line-up where the crystals hardly bond."]}, "run_times": ["structure search with the learned potential PET-MAD and D3 (194 atoms): 856 s on 16 vCPUs (AMD EPYC).", "r²SCAN+rVV10 potentials and edges of a bulk crystal in our DFT code (2 atoms): 7 s on 16 vCPUs (AMD EPYC).", "HSE06 band edges of a bulk crystal in our DFT code (2 atoms): 4 s on 16 vCPUs (AMD EPYC).", "r²SCAN+rVV10 relaxation of a slab in our DFT code, 3 runs (50 to 194 atoms): 58 to 447 s each on 16 vCPUs (AMD EPYC).", "r²SCAN+rVV10 single point of a slab in our DFT code, 3 runs (50 to 194 atoms): 41 to 305 s each on 16 vCPUs (AMD EPYC)."]}